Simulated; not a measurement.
{"formula": "Fr4CrTe4", "space_group": "I-42m", "property": "magnetic ground state among collinear orders", "method": {"name": "r²SCAN+rVV10", "program": "dft", "known_error": "On insulators without a U in our tests, it told rightly whether a magnet has a net moment or is an antiferromagnet in 124 of 135, missed measured ordered moments by 0.4 μB on average, and gave an order to 9 of 22 that really have none."}, "notes": ["The moments are spins alone, and a site's is that within a sphere whose radius is about 0.4 of its atom's shortest bond.", "The values with spin–orbit coupling rest on a further run, with no atom moved and the spins started along c. All the others leave it out.", "Nearly all the compounds of Fr from which the hull is built are copies of like elements' compounds, so a missing competing phase is likelier than usual.", "Without a U, the gap in r²SCAN+rVV10 of a compound with moments on an open d shell can be several times too narrow.", "With spin–orbit coupling a gap in r²SCAN+rVV10 is usually too narrow, so it needn't be nearer the real one than the gap without."], "caution": "Some of these results are doubtful; see the notes after them.", "values": {"magnetic_order": "antiferromagnetic", "kind_of_order_is_decided_in_this_method": true, "net_moment_μB_per_formula_unit": 0.0, "site_moments_μB": {"Cr": [2.54, -2.54], "Te": [0.08, -0.08]}, "with_spin_orbit": {"sizes_of_spin_moments_μB": {"Cr": 2.57}}, "without_it_on_the_same_k_points": {"sizes_of_spin_moments_μB": {"Cr": 2.54}}, "list_of_orders": [{"order": "the ground state's order (spins opposed in all of the Cr–Cr pairs at 7.63 Å and half at 9.35 Å)", "energy_meV_per_magnetic_atom": -4.4}, {"order": "spins opposed in half of the Cr–Cr pairs at 7.63 Å and half at 9.35 Å", "energy_meV_per_magnetic_atom": -2.5}, {"order": "spins opposed in none of the Cr–Cr pairs at 7.63 Å and all at 9.35 Å", "energy_meV_per_magnetic_atom": -1.2}, {"order": "parallel spins", "energy_meV_per_magnetic_atom": 0}]}, "structure": {"cell": {"a": 7.632, "c": 15.274}, "sites": [["Fr", "8i", 0.1942, 0.1942, 0.3565], ["Cr", "2a", 0, 0, 0], ["Te", "8i", 0.1913, 0.1913, 0.0987]], "relaxed_in": "r²SCAN+rVV10", "starting_structure": "a guess, made by putting other elements into another crystal's structure, with its cell estimated from like compounds, by learned potentials and a fit to DFT's volumes"}, "ground_state": {"method": "r²SCAN+rVV10", "program": "dft", "energy_above_hull_meV_per_atom": 63}, "notes_on_the_results": {"notes": ["By their coarse meshes of k-points, the list's energies can be several meV off.", "Spins are opposed in all of the Cr–Cr pairs at 7.63 Å and in half at 9.35 Å. The spins form alternating (110) layers, 5.4 Å apart. With its spins parallel, the net moment is 2.00 μB per formula unit, which counts the spin outside the spheres too.", "This is the lowest state found from five collinear starts. The list's distances and energies, per Cr, are from rougher runs with fewer k-points, on the structure relaxed from parallel spins. With the full k-points, and relaxed only where that promised a gain, this state lies 4.4 meV per Cr below parallel spins. Relaxing this order promised next to no gain, so its structure is the one to which the parallel start relaxed. The list leaves out the state without moments, which lies at +1550.", "The ground state's band edges weren't searched for again with spin–orbit coupling, so its gap with that may be too wide."]}}